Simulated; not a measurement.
{"material": "Imma Zn₂SnO₄(010) [spinel (110)] on F-43m ZnTe(110)", "family": "junctions of semiconductors and insulators", "design": {"substrate": "ZnTe", "film": "Zn2SnO4", "fit": 1}, "method": "One abrupt interface between two stoichiometric slabs in vacuum, at 0 K, with the film strained to the substrate. Indices are on the axes of each space group's standard setting. Each crystal was relaxed beforehand in r²SCAN+rVV10 in VASP. The learned potential PET-MAD ranked its faces and endings, and with D3 chose the arrangement, and but for magnetic metals and some other magnets set the film's thinning and inner displacements and each slab's far face, which DFT holds as they are. r²SCAN+rVV10 in our DFT code (PAW, 480 eV, dipole correction) relaxed up to 6 Å on each side of the interface, and the same atoms of each slab alone, for up to three pairs of endings. The values are those of the pair with the highest work of separation less the cost of its two cuts, which is the potential's less what the bare slabs gain in DFT. Band edges are those of the unstrained bulk crystals in HSE06, plus any spin–orbit shift from r²SCAN in VASP, lined up by the atoms' potentials in each slab's middle, and followed to the interface along any field there.", "check_against_measurements": {"summary": "The valence offsets were compared with published measurements on 103 pairs, whatever face was measured, and the conduction offsets on 40, many of them derived from measured gaps. They were 0.91 and 0.93 eV off (root mean square). Half of the valence offsets were within 0.38 eV, but 19 missed by over 1 eV, and the worst by 3.9 eV. Sorted afterwards, those with a face that is said to be made neutral by a partly filled plane, or with a warning of a field, did no better than predicting no change, and those with a gap of over 6 eV were about 1.2 eV off. The work and the dipole are unchecked. About a fifth of the library was added after this comparison: most of its magnets, ordered alloys and semimetals, every crystal of over 24 atoms, and those with Pr, Nd or a noble gas.", "properties": {"valence offset": {"bar": "missed, with a mean error in a change of 0.92 eV, against a bar of 0.35 and 1.76 for predicting no change", "least_change_taken_as_resolved": "0.95 eV"}, "conduction offset": {"bar": "missed, with a mean error in a change of 0.70 eV, against a bar of 0.35 and 1.42 for predicting no change", "least_change_taken_as_resolved": "0.95 eV"}}}, "known_limit": "Our DFT code often warns that a k-mesh, which is shifted off Γ, lacks the crystal's symmetry. For 107 bulk crystals with that warning, the HSE06 gaps were within 0.1 eV of VASP's. Its effect on the slabs is untested.", "warnings": ["Zn₂SnO₄ is a small ordered cell, which stands for a crystal whose mixed atoms are usually disordered. Its gap and band edges may differ from a random one's by a few tenths of an eV.", "Nothing tests how far the two crystals would react in time, or whether this interface could be grown. Other faces, endings or oxygen contents can give very different values."], "substrate": {"formula": "ZnTe", "space_group": "F-43m", "lattice_lengths_A": [6.085, 6.085, 6.085], "face": "(110)", "cells_in_the_ending": 1, "outer_planes_before_relaxing": "ZnTe, ZnTe at 2.2 Å", "on_the_relaxed_bare_face": "each element's outermost atom lies at a depth of 0.0 Å for Te and 0.7 Å for Zn", "hse06_gap_eV": 2.03, "r2scan_rvv10_gap_without_spin_orbit_coupling_eV": 1.83, "spin_orbit_coupling_included": true, "bare_ionisation_energy_eV": 5.37, "bare_electron_affinity_eV": 3.33}, "film": {"formula": "Zn2SnO4", "space_group": "Imma", "lattice_lengths_A": [5.984, 6.236, 8.66], "face": "(010)", "cells_in_the_ending": 1, "outer_planes_before_relaxing": "Sn₂O₄, Zn₄O₄ at 1.7 Å", "on_the_relaxed_bare_face": "each element's outermost atom lies at a depth of 0.0 Å for O, 0.2 Å for Sn and 1.5 Å for Zn", "note": "The lattice lengths are the unstrained crystal's, and the bare levels the strained film's.", "hse06_gap_eV": 2.82, "r2scan_rvv10_gap_without_spin_orbit_coupling_eV": 1.53, "spin_orbit_coupling_included": true, "bare_ionisation_energy_eV": 7.08, "bare_electron_affinity_eV": 4.26}, "fit": "1 cell of Zn₂SnO₄(010) on 2 of ZnTe(110), with [100] along [001], in 52.4 Å² and 148 atoms; the film is strained by +1.7% and −0.6% in the plane and −0.1% along its normal", "values": {"valence_offset_eV": -2.27, "conduction_offset_eV": -1.48, "work_of_separation_J_per_m2": 1.13, "shortest_distance_across_A": 1.96, "interface_dipole_eV": -0.56, "alignment": "staggered (type II), with the lower conduction edge in Zn₂SnO₄ and the higher valence edge in ZnTe"}, "standard_errors": {}, "definitions": {"valence_offset_eV": "The film's valence edge less the substrate's.", "conduction_offset_eV": "The film's conduction edge less the substrate's.", "work_of_separation_J_per_m2": "The energy to part the interface into two relaxed slabs, with the film still strained.", "shortest_distance_across_A": "The shortest distance between an atom of the substrate and one of the film.", "interface_dipole_eV": "How far joining raises the film's levels against the substrate's, from where a common vacuum level puts them."}, "search": ["the learned potential PET-MAD, with D3's dispersion, relaxed 32 placings of 2 pairs of endings, and has a work of separation of 1.15 J/m² for this one", "ZnTe ends, before relaxing and in one cell of its face, in ZnTe, ZnTe at 2.2 Å", "Zn₂SnO₄ ends, before relaxing and in one cell of its face, in Sn₂O₄, Zn₄O₄ at 1.7 Å", "Zn₂SnO₄'s indices are on its ordered cell's axes, and its (010) is the (110) face of its parent spinel"], "other_endings": ["in the same DFT with Zn₂SnO₄ ending in Zn₄O₄, Sn₂O₄ at 1.6 Å, which ranks 0.35 J/m² behind: valence offset −1.93 eV, conduction offset −1.15 eV, dipole −0.18 eV and work of separation 0.78 J/m², with a bare ionisation energy of 7.13 eV for Zn₂SnO₄ and O–Zn nearest across (its joined cell's furthest atom, of Zn, moved 0.70 Å)"], "bonding": "shortest distance across 1.96 Å (O–Zn, the film's atom first); contacts within 1.17 times their covalent radii and 0.7 Å of both atoms' shortest: O–Zn 7.6 per nm² at 1.96–2.12 Å, Sn–Te 3.8 per nm² at 2.69–2.86 Å", "structure": {"cell_A": [[0.0, 6.085, 0.0], [-8.606, 0.0, 0.0], [0.0, 0.0, 56.0]], "symbols": "Zn Te Zn Te Zn Te Zn Te Zn Te Zn Te Zn Te Zn Te Zn Te Zn Te Zn Te Zn Te Zn Te Zn Te Zn Te Zn Te Zn Te Zn Te Zn Zn Zn Zn O O O O O O Sn Sn O O Zn Zn Zn Zn O O O O O O Sn Sn O O Zn Zn Zn Zn O O O O O O Sn Sn O O Zn Zn Zn Zn O O O O O O Sn Sn O O Zn Zn Zn Zn O O O O O O Sn Sn O O Zn Zn Zn Zn O O O O O O Sn Sn O O Zn Zn Zn Zn O O O O O O Sn Sn O O Zn Zn Zn Zn O O O O O O Sn Sn O O", "substrate_atoms": 36, "positions_from_the_learned_potential_A": [[-4.31, 5.62, 7.41], [-2.15, 4.4, 6.68], [-2.15, 3.06, 8.94], [-4.31, 1.53, 9.05], [-4.3, 6.07, 11.19], [-2.15, 4.55, 11.15], [-2.15, 3.04, 13.32], [-4.3, 1.52, 13.32], [-4.3, 0.0, 15.47], [-2.15, 4.56, 15.47], [-2.15, 3.04, 17.62], [-4.3, 1.52, 17.62], [-4.33, 0.05, 19.82], [-2.15, 4.64, 19.69], [-2.17, 3.01, 21.69], [-4.24, 1.48, 22.01], [-4.09, 5.96, 24.57], [-2.1, 4.41, 23.93], [-0.01, 5.62, 7.41], [-6.46, 4.4, 6.68], [-6.46, 3.06, 8.94], [-0.0, 1.53, 9.05], [-8.61, 6.07, 11.19], [-6.45, 4.55, 11.15], [-6.45, 3.04, 13.32], [0.0, 1.52, 13.32], [0.0, 0.0, 15.47], [-6.45, 4.56, 15.47], [-6.45, 3.04, 17.62], [0.0, 1.52, 17.62], [-8.59, 0.04, 19.83], [-6.46, 4.56, 19.75], [-6.45, 2.85, 21.79], [-0.07, 1.5, 22.03], [-0.12, 0.05, 24.58], [-6.42, 4.98, 23.51], [-0.01, 0.41, 49.08], [-0.01, 3.46, 49.08], [-2.89, 4.98, 48.89], [-5.74, 1.93, 48.89], [-6.69, 0.36, 49.32], [-1.93, 0.46, 49.32], [-6.69, 3.5, 49.32], [-1.93, 3.41, 49.32], [-0.14, 1.93, 47.79], [-8.49, 4.98, 47.79], [-2.2, 1.93, 47.94], [-6.42, 4.98, 47.94], [-4.23, 1.93, 47.74], [-4.4, 4.98, 47.74], [-4.31, 3.46, 46.24], [-4.31, 0.41, 46.24], [-7.59, 1.93, 46.21], [-1.03, 4.98, 46.21], [-2.21, 3.34, 46.29], [-6.41, 3.57, 46.29], [-2.22, 0.53, 46.29], [-6.41, 0.29, 46.29], [-4.42, 4.98, 44.82], [-4.2, 1.94, 44.83], [-6.46, 4.98, 44.74], [-2.16, 1.94, 44.74], [-8.5, 4.98, 44.63], [-0.12, 1.93, 44.63], [-0.01, 0.42, 43.18], [-0.01, 3.46, 43.18], [-3.37, 4.99, 43.18], [-5.26, 1.93, 43.18], [-6.47, 0.3, 43.18], [-2.16, 0.52, 43.18], [-6.47, 3.57, 43.18], [-2.16, 3.34, 43.18], [-0.12, 1.93, 41.74], [-8.5, 4.98, 41.74], [-2.16, 1.93, 41.63], [-6.46, 4.98, 41.62], [-4.2, 1.94, 41.51], [-4.43, 4.98, 41.51], [-4.31, 3.46, 40.07], [-4.31, 0.41, 40.07], [-7.67, 1.94, 40.07], [-0.96, 4.97, 40.07], [-2.16, 3.35, 40.07], [-6.46, 3.57, 40.07], [-2.16, 0.53, 40.07], [-6.46, 0.3, 40.07], [-4.43, 4.98, 38.62], [-4.2, 1.94, 38.62], [-6.46, 4.98, 38.51], [-2.16, 1.94, 38.51], [-8.5, 4.98, 38.4], [-0.12, 1.93, 38.4], [-0.01, 0.42, 36.95], [-0.01, 3.46, 36.95], [-3.37, 4.99, 36.95], [-5.26, 1.93, 36.95], [-6.47, 0.3, 36.95], [-2.16, 0.52, 36.95], [-6.47, 3.57, 36.95], [-2.16, 3.34, 36.95], [-0.12, 1.93, 35.51], [-8.5, 4.98, 35.51], [-2.16, 1.93, 35.4], [-6.46, 4.98, 35.4], [-4.2, 1.94, 35.28], [-4.43, 4.98, 35.28], [-4.31, 3.46, 33.84], [-4.31, 0.41, 33.84], [-7.67, 1.94, 33.84], [-0.96, 4.97, 33.84], [-2.16, 3.35, 33.84], [-6.46, 3.57, 33.84], [-2.16, 0.53, 33.84], [-6.46, 0.3, 33.84], [-4.43, 4.98, 32.39], [-4.2, 1.94, 32.39], [-6.46, 4.98, 32.28], [-2.16, 1.94, 32.28], [-8.5, 4.98, 32.17], [-0.12, 1.93, 32.17], [-0.0, 0.42, 30.76], [-0.0, 3.44, 30.73], [-3.34, 4.97, 30.77], [-5.25, 1.93, 30.72], [-6.46, 0.32, 30.73], [-2.16, 0.52, 30.73], [-6.45, 3.56, 30.73], [-2.16, 3.32, 30.69], [-0.12, 1.92, 29.26], [-8.49, 4.98, 29.34], [-2.15, 1.9, 29.15], [-6.45, 4.98, 29.2], [-4.21, 1.93, 28.98], [-4.42, 5.02, 29.12], [-4.27, 3.53, 27.78], [-4.23, 0.4, 27.53], [-7.71, 1.76, 27.59], [-1.01, 5.08, 27.76], [-2.18, 3.38, 27.63], [-6.48, 3.39, 27.72], [-2.15, 0.59, 27.6], [-6.46, 0.21, 27.57], [-4.54, 4.84, 26.3], [-3.81, 1.46, 25.7], [-6.59, 4.69, 26.17], [-2.01, 2.28, 25.92], [-8.57, 4.86, 26.16], [-0.13, 1.64, 25.81]], "relaxed_positions_A": [[-4.31, 5.62, 7.41], [-2.15, 4.4, 6.68], [-2.15, 3.06, 8.94], [-4.31, 1.53, 9.05], [-4.3, 6.07, 11.19], [-2.15, 4.55, 11.15], [-2.15, 3.04, 13.32], [-4.3, 1.52, 13.32], [-4.3, 0.0, 15.47], [-2.15, 4.56, 15.47], [-2.15, 3.04, 17.62], [-4.3, 1.52, 17.62], [-4.33, 0.06, 19.82], [-2.15, 4.67, 19.67], [-2.16, 3.02, 21.62], [-4.23, 1.51, 22.01], [-4.11, 5.98, 24.61], [-2.11, 4.45, 23.9], [-0.01, 5.62, 7.41], [-6.46, 4.4, 6.68], [-6.46, 3.06, 8.94], [-0.0, 1.53, 9.05], [-8.61, 6.07, 11.19], [-6.45, 4.55, 11.15], [-6.45, 3.04, 13.32], [0.0, 1.52, 13.32], [0.0, 0.0, 15.47], [-6.45, 4.56, 15.47], [-6.45, 3.04, 17.62], [0.0, 1.52, 17.62], [-8.58, 0.06, 19.84], [-6.46, 4.57, 19.76], [-6.45, 2.87, 21.79], [-0.08, 1.52, 22.04], [-0.14, 0.02, 24.66], [-6.43, 5.0, 23.54], [-0.01, 0.38, 49.11], [-0.01, 3.42, 49.11], [-2.89, 4.94, 48.92], [-5.74, 1.9, 48.92], [-6.69, 0.33, 49.34], [-1.93, 0.42, 49.34], [-6.69, 3.46, 49.34], [-1.93, 3.37, 49.35], [-0.14, 1.9, 47.82], [-8.49, 4.94, 47.82], [-2.2, 1.9, 47.97], [-6.42, 4.94, 47.97], [-4.23, 1.9, 47.77], [-4.4, 4.94, 47.77], [-4.31, 3.42, 46.26], [-4.31, 0.38, 46.26], [-7.59, 1.9, 46.23], [-1.03, 4.94, 46.23], [-2.21, 3.3, 46.32], [-6.41, 3.54, 46.32], [-2.21, 0.5, 46.32], [-6.41, 0.26, 46.32], [-4.42, 4.94, 44.85], [-4.2, 1.9, 44.85], [-6.46, 4.94, 44.77], [-2.16, 1.9, 44.77], [-8.5, 4.95, 44.65], [-0.12, 1.9, 44.65], [-0.01, 0.38, 43.21], [-0.01, 3.42, 43.21], [-3.36, 4.95, 43.21], [-5.26, 1.89, 43.21], [-6.46, 0.27, 43.21], [-2.16, 0.49, 43.21], [-6.47, 3.53, 43.21], [-2.16, 3.31, 43.21], [-0.12, 1.9, 41.76], [-8.5, 4.95, 41.76], [-2.16, 1.9, 41.65], [-6.46, 4.94, 41.65], [-4.2, 1.9, 41.54], [-4.42, 4.94, 41.54], [-4.31, 3.42, 40.09], [-4.31, 0.38, 40.09], [-7.67, 1.91, 40.09], [-0.95, 4.93, 40.09], [-2.16, 3.31, 40.09], [-6.46, 3.53, 40.09], [-2.16, 0.49, 40.09], [-6.46, 0.26, 40.09], [-4.42, 4.94, 38.65], [-4.2, 1.9, 38.65], [-6.46, 4.94, 38.54], [-2.16, 1.9, 38.54], [-8.5, 4.95, 38.42], [-0.12, 1.9, 38.42], [-0.01, 0.38, 36.98], [-0.01, 3.42, 36.98], [-3.36, 4.95, 36.98], [-5.26, 1.89, 36.98], [-6.46, 0.27, 36.98], [-2.16, 0.49, 36.98], [-6.47, 3.53, 36.98], [-2.16, 3.31, 36.98], [-0.12, 1.9, 35.53], [-8.5, 4.95, 35.53], [-2.16, 1.9, 35.42], [-6.46, 4.94, 35.42], [-4.2, 1.9, 35.31], [-4.42, 4.94, 35.31], [-4.31, 3.42, 33.87], [-4.31, 0.38, 33.86], [-7.67, 1.91, 33.87], [-0.95, 4.93, 33.87], [-2.16, 3.31, 33.86], [-6.46, 3.53, 33.86], [-2.16, 0.49, 33.86], [-6.46, 0.26, 33.86], [-4.42, 4.94, 32.42], [-4.2, 1.9, 32.42], [-6.46, 4.94, 32.31], [-2.16, 1.9, 32.31], [-8.5, 4.95, 32.2], [-0.12, 1.9, 32.2], [-0.0, 0.38, 30.78], [-0.0, 3.4, 30.75], [-3.32, 4.93, 30.79], [-5.25, 1.9, 30.74], [-6.46, 0.28, 30.76], [-2.16, 0.48, 30.77], [-6.45, 3.53, 30.77], [-2.16, 3.28, 30.72], [-0.12, 1.88, 29.3], [-8.47, 4.94, 29.38], [-2.15, 1.84, 29.17], [-6.45, 4.94, 29.23], [-4.21, 1.89, 29.01], [-4.42, 4.96, 29.15], [-4.27, 3.48, 27.8], [-4.2, 0.34, 27.55], [-7.72, 1.73, 27.62], [-1.02, 5.03, 27.8], [-2.18, 3.33, 27.64], [-6.47, 3.36, 27.75], [-2.17, 0.48, 27.69], [-6.47, 0.17, 27.6], [-4.54, 4.82, 26.33], [-3.78, 1.47, 25.74], [-6.59, 4.66, 26.2], [-2.0, 2.37, 25.86], [-8.57, 4.8, 26.21], [-0.16, 1.61, 25.86]], "largest_force_eV_per_A": 0.042}, "run_times": ["structure search with the learned potential PET-MAD and D3 (148 atoms): 463 s on 16 vCPUs (AMD EPYC).", "r²SCAN+rVV10 potentials and edges of a bulk crystal in our DFT code, 2 runs (2 to 14 atoms): 4 to 10 s each on 16 vCPUs (AMD EPYC).", "HSE06 band edges of a bulk crystal in our DFT code, 2 runs (2 to 14 atoms): 15 to 26 s each on 16 vCPUs (AMD EPYC, Intel Xeon).", "r²SCAN+rVV10 relaxation of a slab in our DFT code, 5 runs (36 to 148 atoms): 40 to 1,048 s each on 16 vCPUs (AMD EPYC, Intel Xeon).", "r²SCAN+rVV10 single point of a slab in our DFT code, 5 runs (36 to 148 atoms): 24 to 282 s each on 16 vCPUs (AMD EPYC)."]}